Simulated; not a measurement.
{"property": "ideal biaxial strength", "host": "CoAl", "host_structure": "B2", "load": "biaxial tension in (1 0 0)", "series": ["Ideal strengths of B2 CoAl", "The ideal strength of B2 crystals in biaxial tension in (1 0 0)"], "definition": "The crystal is stretched equally along x and y, in (1 0 0), as in a strained film. It is free along the normal, and its atoms relax. The stress is the mean of xx and yy. The x axis is along [0 1 0]. The ideal strength is the first peak of the true stress against the engineering strain, along a path that keeps the cell's periodicity and the symmetry that the load leaves. It is an upper bound for a crystal with no defects, and real ones usually fail far below it.", "method": "r²SCAN, PBEsol and RPBE each relaxed the crystal and followed its own path, in VASP 6.6.1 (a patched build), in a cell of 2 atoms with 6,750 k-points and Methfessel–Paxton smearing of 0.2 eV. All values are from plane waves to 600 eV and the PAW datasets Co_sv_GW and Al. Stresses were corrected for the basis's Pulay stress. An optimiser of ours relaxed whatever the load's symmetry leaves free, until what was left should change the stress by about 1% or 0.02 GPa, though a point, even the peak, can be some 6% high where the crystal is about to give way. The highest point was then nudged, within that symmetry, and relaxed again more tightly. A fall of under 2% or 0.12 GPa isn't counted as a peak. The peak is the highest calculated point, so its strain can be off by half a step, and its stress can be about 2% low. The runs had no spin. r²SCAN's path was tested near its highest stress, and further back if it was unstable there. The test took the phonons by finite displacements (Phonopy), at the 16 wavevectors of a supercell of 32 atoms with 216 k-points, and long waves in every direction from the elastic constants under that stress. It misses instabilities at other wavevectors, and any that has healed by that strain. Wavevectors are in the conventional cell's reciprocal vectors. There is no spin–orbit coupling, zero-point motion or temperature.", "known_errors": "Values of this sort haven't been checked against measurements. In a sample of cases, a finer k-mesh with less smearing moved most peaks by under 1%, but several metals' by up to 7%. Where a curve pauses, the mesh can also decide whether that pause counts as the first peak, and so change the value severalfold. Single points in a second code, our DFT code, on the same structures gave most peak stresses within 2%, and all over 1 GPa within 6%. A metal's first slope is less certain than its peak. ", "doubts": ["Some of these results are doubtful; see the notes after them."], "peak_stress_GPa": {"r2SCAN": 35.8, "PBEsol": 32.8, "RPBE": 28.3}, "agreement": "The methods span 7.5 GPa, or 23% of their mean size.", "strain_at_the_peak_percent": {"r2SCAN": 20.0, "PBEsol": 24.0, "RPBE": 22.0}, "how_the_path_ends": {"r2SCAN, PBEsol and RPBE": "The stress passes through a smooth peak."}, "earlier_instability": "In r²SCAN the path becomes unstable at about 5.8% strain and 18.8 GPa, which is 52% of its highest stress, by a long elastic wave that runs along about (0.7, -0.7, 0) in x, y and z and moves the atoms along (0.7, 0.7, 0). Beyond that the crystal would leave this path. It may fail there, or turn into a less symmetric form that carries more, which wasn't followed.", "peak_stress_over_modulus_under_this_load_r2SCAN": 0.094, "unstrained_crystal": {"space_group": "Pm-3m (221)", "conventional_cell_to_which_the_indices_refer": {"r2SCAN": {"a_ang": 2.82}, "PBEsol": {"a_ang": 2.824}, "RPBE": {"a_ang": 2.873}}, "modulus_under_this_load_from_the_elastic_constants_r2SCAN_GPa": 383, "the_same_from_a_parabola_through_the_path's_first_three_points_r2SCAN_GPa": 389, "structure_r2SCAN": {"cell_ang": [[0.0, 0.0, 2.82], [2.82, 0.0, 0.0], [0.0, 2.82, 0.0]], "atoms_ang": ["Co 0.000 0.000 0.000", "Al 1.410 1.410 1.410"]}}, "path_r2SCAN": {"columns": ["strain_percent", "stress_GPa", "energy_meV_per_atom", "volume_change_percent", "strain_along_z_percent", "the_Co–Co_bond_that_stretches_most_ang"], "rows": ["0.0 | 0.0 | 0.0 | 0.0 | 0.0 | 2.82", "0.8 | 3.05 | 1.6 | 1.1 | -0.5 | 2.842", "2.0 | 7.38 | 10.2 | 2.7 | -1.3 | 2.876", "4.0 | 13.8 | 40.2 | 5.6 | -2.3 | 2.933", "6.0 | 19.2 | 87.2 | 8.6 | -3.3 | 2.989", "8.0 | 23.7 | 149.0 | 11.8 | -4.1 | 3.045", "10.0 | 27.4 | 223.2 | 15.1 | -4.9 | 3.102", "12.0 | 30.4 | 307.9 | 18.5 | -5.6 | 3.158", "14.0 | 32.7 | 401.4 | 21.8 | -6.3 | 3.215", "16.0 | 34.5 | 502.2 | 25.4 | -6.8 | 3.271", "18.0 | 35.6 | 608.4 | 28.9 | -7.4 | 3.327", "20.0 | 35.8 | 717.9 | 32.2 | -8.2 | 3.384", "22.0 | 35.2 | 827.5 | 35.1 | -9.2 | 3.44", "24.0 | 34.3 | 935.2 | 37.9 | -10.3 | 3.497"]}, "tests_of_stability_r2SCAN": {"columns": ["strain_percent", "lowest_phonon", "stiffness_of_the_softest_long_wave_GPa"], "rows": ["4.0 | 4.99 THz at q = (0.25, 0.25, 0.25) | 27.3", "6.0 | 4.46 THz at q = (0, 0.5, 0.5) | -2.4", "10.0 | 3.33 THz at q = (0, 0.5, 0.5) | -31.8", "16.0 | 0.75i THz at q = (0.5, 0, 0.5) | -42.8"]}, "path_PBEsol_strain_percent_and_stress_GPa": "0.0 -0.01; 0.8 2.63; 2.0 6.57; 4.0 12.4; 6.0 17.6; 8.0 21.9; 10.0 25.4; 12.0 28.2; 14.0 30.2; 16.0 31.4; 18.0 32.2; 20.0 32.6; 22.0 32.8; 24.0 32.8; 26.0 32.6; 28.0 32.1", "path_RPBE_strain_percent_and_stress_GPa": "0.0 0.05; 0.8 2.31; 2.0 5.75; 4.0 10.9; 6.0 15.4; 8.0 19.1; 10.0 22.2; 12.0 24.7; 14.0 26.4; 16.0 27.5; 18.0 28.0; 20.0 28.2; 22.0 28.3; 24.0 28.2; 26.0 27.9; 28.0 27.4", "at_the_highest_stress_r2SCAN": {"space_group": "P4/mmm (123)", "stresses_xx_yy_zz_yz_xz_xy_GPa_tension_positive": [35.8, 35.8, 0.03, 0.0, 0.0, 0.0], "bonds_in_the_cell_with_their_lengths_unstrained_and_here_ang": ["2 Co–Co: 2.82 to 3.38", "2 Al–Al: 2.82 to 3.38", "8 Co–Al: 2.44 to 2.72", "1 Co–Co: 2.82 to 2.59", "1 Al–Al: 2.82 to 2.59"], "structure": {"cell_ang": [[0.0, 0.0, 2.589], [3.384, 0.0, 0.0], [0.0, 3.384, 0.0]], "atoms_ang": ["Co 0.000 0.000 0.000", "Al 1.692 1.692 1.294"]}}, "notes_on_the_results": {"doubts": ["At the highest stress, r²SCAN has a state with moments of up to 1.54 μB that is 127.9 meV an atom lower. On the same structure its stress is about 27.2 GPa, against 35.8 without spin.", "That order isn't included."]}, "run_times": ["r²SCAN relaxation of the crystal, in VASP (2 atoms): 185 s on 16 vCPUs (Intel Xeon).", "r²SCAN relaxations along the path, in VASP (2 atoms): 874 s on 16 vCPUs (AMD EPYC).", "r²SCAN single point at the peak, and a trial of moments, in VASP (2 atoms): 197 s on 16 vCPUs (AMD EPYC).", "r²SCAN phonons and stiffness of the unstrained crystal, in VASP (32 atoms): 1,684 s on 32 vCPUs (AMD EPYC).", "r²SCAN phonons and stiffness of the strained crystal, in VASP, 4 runs (32 atoms): 3,747 to 5,455 s each on 32 vCPUs (AMD EPYC, Intel Xeon).", "PBEsol relaxation of the crystal, in VASP (2 atoms): 27 s on 16 vCPUs (Intel Xeon).", "PBEsol relaxations along the path, in VASP (2 atoms): 407 s on 16 vCPUs (Intel Xeon).", "RPBE relaxation of the crystal, in VASP (2 atoms): 32 s on 16 vCPUs (Intel Xeon).", "RPBE relaxations along the path, in VASP (2 atoms): 509 s on 16 vCPUs (AMD EPYC)."]}